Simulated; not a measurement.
{"material": "amorphous Si₆₀Y₂₄Al₁₆ oxide", "family": "silicate, aluminate and oxynitride glasses", "design": {"Al": 16, "Mg": 0, "Sr": 0, "La": 0, "Y": 24, "Sc": 0, "Ta": 0, "Ti": 0, "nitrogen": 0}, "nominal_atomic_percent": {"Si": 21.43, "Y": 8.57, "Al": 5.71, "O": 64.29}, "method": "One small cell of this glass, which a learned potential quenched from the melt. r²SCAN in the DFT code relaxed the atoms without spin, in a cell whose volume the potential had set, and HSE06 was run on the result. A gap lies between a cell's highest filled and lowest empty levels at Γ, so tail and defect states count. The formation energy is from the elements' crystals and O₂ and N₂ molecules, with no correction. The quench is many orders of magnitude faster than any real melt's, and the glass has no hydrogen or pores, so a deposited film may be denser or lighter. This composition may crystallise or unmix when it is really melted.", "check_against_measurements": "None of these values has been checked against measurements.", "atoms_in_the_cell": {"Al": 4, "O": 51, "Si": 18, "Y": 6}, "shows_crystalline_order": false, "formation_energy_ev_per_atom": -3.137, "r2scan_gap_ev": 5.158, "hse06_gap_ev": 6.259, "relaxation": {"converged": true, "steps": 6, "energy_change_ev": -0.076, "largest_force_left_ev_per_angstrom": 0.026}, "structure_from_the_learned_potential": {"cubic_cell_side_angstrom": 10.351, "positions_angstrom": {"Al": [[5.257, 4.228, 0.372], [7.449, 4.149, 1.861], [6.437, 0.319, 6.689], [2.007, 5.037, 0.562]], "O": [[2.97, 1.432, 10.017], [1.786, 6.333, 5.364], [2.004, 2.167, 2.234], [7.269, 8.121, 5.412], [4.279, 2.299, 3.523], [2.873, 0.916, 7.297], [7.914, 0.622, 0.502], [1.977, 9.22, 5.693], [10.235, 4.472, 4.959], [5.829, 0.859, 5.192], [5.88, 6.452, 6.747], [2.044, 6.198, 9.627], [8.278, 3.752, 3.301], [1.884, 9.008, 9.403], [5.877, 1.385, 7.971], [2.518, 7.921, 3.349], [6.0, 5.185, 1.851], [4.773, 3.37, 9.184], [6.389, 2.833, 1.001], [4.56, 7.947, 4.935], [0.697, 0.71, 0.47], [2.129, 1.376, 4.772], [7.145, 8.714, 9.389], [7.791, 8.513, 1.504], [1.831, 4.024, 6.755], [2.716, 7.524, 7.464], [8.485, 6.096, 8.553], [8.407, 4.69, 0.509], [6.445, 0.896, 2.702], [1.435, 3.42, 10.323], [0.938, 8.575, 1.41], [5.562, 3.767, 6.798], [9.315, 0.053, 4.408], [8.763, 2.391, 5.579], [1.581, 5.957, 2.0], [9.6, 9.162, 9.821], [2.368, 4.004, 4.156], [0.336, 0.829, 6.576], [8.177, 0.1, 6.813], [5.571, 9.156, 7.081], [0.072, 7.808, 6.815], [5.229, 5.083, 4.608], [5.348, 0.308, 0.373], [4.183, 10.077, 3.413], [6.182, 5.486, 9.72], [10.19, 7.458, 3.451], [4.813, 7.644, 2.371], [7.451, 3.532, 8.64], [7.705, 4.815, 5.64], [3.656, 4.603, 1.002], [4.152, 7.956, 9.648]], "Si": [[1.579, 7.711, 6.291], [1.16, 7.436, 2.566], [1.422, 4.727, 5.383], [8.741, 3.843, 4.832], [0.728, 9.48, 0.112], [6.113, 5.028, 5.915], [5.754, 7.913, 6.018], [6.473, 1.173, 1.087], [9.245, 0.849, 5.793], [7.756, 4.979, 9.412], [6.001, 3.004, 8.152], [2.681, 7.549, 9.074], [1.855, 0.45, 6.099], [1.786, 1.929, 0.644], [5.202, 0.961, 3.746], [2.658, 2.431, 3.693], [8.108, 9.39, 0.155], [4.013, 8.493, 3.498]], "Y": [[4.215, 10.199, 8.977], [5.939, 7.385, 0.509], [8.487, 7.985, 7.594], [4.027, 5.521, 3.019], [2.721, 2.946, 8.316], [8.505, 8.648, 3.644]]}}, "structure_relaxed_by_dft": {"cubic_cell_side_angstrom": 10.351, "positions_angstrom": {"Al": [[5.235, 4.223, 0.344], [7.441, 4.155, 1.859], [6.45, 0.311, 6.677], [1.988, 5.024, 0.594]], "O": [[2.944, 1.427, 10.013], [1.791, 6.34, 5.382], [2.043, 2.191, 2.248], [7.283, 8.133, 5.416], [4.301, 2.315, 3.558], [2.854, 0.914, 7.299], [7.903, 0.64, 0.491], [1.977, 9.208, 5.716], [10.246, 4.476, 4.928], [5.837, 0.802, 5.166], [5.882, 6.454, 6.728], [2.036, 6.204, 9.672], [8.249, 3.762, 3.31], [1.872, 9.011, 9.434], [5.853, 1.386, 7.938], [2.534, 7.943, 3.327], [5.987, 5.192, 1.819], [4.739, 3.363, 9.143], [6.375, 2.845, 0.978], [4.589, 7.987, 4.916], [0.714, 0.685, 0.565], [2.14, 1.363, 4.773], [7.153, 8.713, 9.402], [7.791, 8.535, 1.509], [1.817, 4.036, 6.755], [2.692, 7.519, 7.498], [8.469, 6.076, 8.535], [8.396, 4.685, 0.495], [6.445, 0.921, 2.678], [1.409, 3.401, 10.348], [0.895, 8.51, 1.412], [5.571, 3.761, 6.749], [9.31, 0.054, 4.404], [8.755, 2.393, 5.57], [1.61, 5.945, 2.043], [9.595, 9.184, 9.841], [2.393, 4.01, 4.168], [0.337, 0.828, 6.561], [8.182, 0.104, 6.811], [5.593, 9.142, 7.099], [0.063, 7.806, 6.827], [5.308, 5.111, 4.564], [5.338, 0.327, 0.355], [4.186, 10.095, 3.348], [6.166, 5.474, 9.699], [10.216, 7.42, 3.506], [4.839, 7.64, 2.373], [7.419, 3.518, 8.631], [7.736, 4.833, 5.668], [3.646, 4.589, 1.0], [4.151, 7.974, 9.652]], "Si": [[1.568, 7.709, 6.315], [1.16, 7.416, 2.593], [1.421, 4.735, 5.38], [8.746, 3.848, 4.837], [0.717, 9.467, 0.146], [6.137, 5.033, 5.897], [5.775, 7.919, 6.011], [6.467, 1.19, 1.067], [9.241, 0.852, 5.787], [7.735, 4.964, 9.394], [5.974, 3.004, 8.117], [2.674, 7.551, 9.11], [1.848, 0.442, 6.096], [1.792, 1.917, 0.673], [5.214, 0.963, 3.728], [2.68, 2.436, 3.715], [8.103, 9.407, 0.162], [4.035, 8.511, 3.476]], "Y": [[4.216, 10.21, 8.978], [5.961, 7.371, 0.5], [8.481, 7.973, 7.605], [4.057, 5.535, 3.004], [2.656, 2.933, 8.312], [8.523, 8.643, 3.645]]}}, "run_times": ["a learned potential's quench at 7 K/ps in LAMMPS, 4 melts to a run, 4 runs (398 to 403 atoms): 4,200 to 4,607 s each on 4 vCPUs (AMD EPYC).", "a learned potential's quench of 6 small cells in LAMMPS (81 atoms): 206 s on 4 vCPUs (AMD EPYC).", "r²SCAN relaxation, 6 runs (79 to 81 atoms): 22 to 106 s each on 16 vCPUs (AMD EPYC, Intel Xeon).", "r²SCAN single point, 6 runs (79 to 81 atoms): 7 to 28 s each on 16 vCPUs (AMD EPYC, Intel Xeon).", "HSE06 single point, 6 runs (79 to 81 atoms): 11 to 51 s each on 16 vCPUs (AMD EPYC, Intel Xeon)."]}